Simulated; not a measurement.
{"property": "segregation of a dopant, solute or vacancy to a planar fault", "host": "MoSi2", "host_structure": "C11b", "fault": "stacking fault on (1 1 0), with a shift of 1/4[1 -1 1]", "guest": "N on a site of Si", "series": ["Guests on sites of Si at the stacking fault on (1 1 0), with a shift of 1/4[1 -1 1] in C11b MoSi2"], "definition": "A segregation energy is that of the cell with the guest at a site, less that with it at the reference, 12.4 Å from the fault's middle. A negative one means that the fault binds the guest.", "method": "r²SCAN, with plane waves and PAW, in a fixed periodic cell of 132 sites, in which the faults lie 25 Å apart and the guest 9.0 Å from its images. The learned potential PET-MAD, which knows no charge, relaxed 15 starts, with the guest or its neighbours pushed off each site. r²SCAN relaxed every atom, from each ideal site and from a form off it, keeping each start's symmetry. The plane waves faded out smoothly about a cutoff of 510 eV, with Gaussian smearing of 0.2 eV, and energies are taken to zero width. It was relaxed on 3×3×1 k-points, and its energy is on 8×8×2. The DFT code's search for lower electronic states ran on each final structure, on the coarser mesh, and included magnetic ones. PBEsol and RPBE repeated the main sites as single points on r²SCAN's structures, at 480 and 480 eV. The structures were scaled by 0.998 for PBEsol and 1.010 for RPBE, which brings the pure host to that functional's own volume. There is no spin–orbit coupling, and no vibration or temperature. Neighbours are listed out to 3.14 Å, or to 1.22 times the nearest one's distance if that is more.", "known_errors": "These segregation energies haven't been checked against measurements. Wider or longer cells, or denser k-meshes, moved the energies of ten substitutional solutes in nonmagnetic elemental metals by 0.005 eV (5%) on average, and at most by 0.02. Larger cells weren't tried in compounds. A search with three times the starts and no symmetry changed one of 13 cases drawn at random, none of them an interstitial, by over 0.01 eV. That was Ni in TiN, by 0.06, which can leave its site in several directions. A metal's expansion is an estimate, corrected by the finer mesh's stress and a guessed stiffness, and can differ by 0.05 Å from its relaxed structure's.", "doubts": ["Some of these results are doubtful; see the notes after them."], "segregation_energy_on_the_site_nearest_the_fault's_middle_eV": {"r2SCAN": -0.004, "PBEsol": -0.002, "RPBE": 0.02}, "agreement": "A method is within 0.01 of zero, so the sign is unsure. They span 0.024, or 277% of their mean size.", "lowest_site_near_the_fault": {"height_ang": -3.36, "segregation_energy_eV": {"r2SCAN": -0.293, "PBEsol": -0.273, "RPBE": -0.27}}, "sites": [{"height_ang": -1.11, "segregation_energy_eV": {"r2SCAN": -0.004, "PBEsol": -0.002, "RPBE": 0.02}, "r2SCAN": {"without_the_guest": {"neighbours_ang": "1 Si at 2.566, 1 Mo at 2.573, 1 Si at 2.577, 2 Mo at 2.596, 1 Si at 2.603, 1 Mo at 2.606, 2 Si at 2.627, 1 Mo at 2.630", "bader_charge_e": -0.08}, "neighbours_ang": "1 Si at 1.865, 1 Si at 1.952, 1 Mo at 2.273, 1 Mo at 2.339, 1 Mo at 2.490, 1 Si at 2.509, 1 Si at 2.933, 1 Si at 3.105, 2 Si at 3.138", "move_off_the_site_ang": 0.9, "bader_charge_e": -1.83, "segregation_on_the_coarser_mesh_eV": -0.005}}, {"height_ang": -3.36, "segregation_energy_eV": {"r2SCAN": -0.293, "PBEsol": -0.273, "RPBE": -0.27}, "r2SCAN": {"without_the_guest": {"neighbours_ang": "1 Si at 2.572, 2 Mo at 2.595, 1 Mo at 2.601, 1 Si at 2.603, 1 Mo at 2.607, 1 Mo at 2.623, 1 Si at 2.624, 1 Si at 2.629, 1 Si at 2.635", "bader_charge_e": -0.08}, "neighbours_ang": "1 Si at 1.737, 1 Mo at 2.184, 1 Mo at 2.256, 1 Mo at 2.267, 1 Mo at 2.281, 1 Si at 3.102", "move_off_the_site_ang": 1.05, "bader_charge_e": -1.8, "segregation_on_the_coarser_mesh_eV": -0.292}}, {"height_ang": -5.62, "segregation_energy_eV": {"r2SCAN": -0.07}, "r2SCAN": {"without_the_guest": {"neighbours_ang": "1 Si at 2.570, 3 Mo at 2.602, 1 Mo at 2.612, 1 Mo at 2.624, 4 Si at 2.630", "bader_charge_e": -0.07}, "neighbours_ang": "1 Si at 1.744, 1 Mo at 2.235, 2 Mo at 2.256, 1 Mo at 2.285", "move_off_the_site_ang": 1.03, "bader_charge_e": -1.79, "segregation_on_the_coarser_mesh_eV": -0.071}}, {"height_ang": -10.15, "segregation_energy_eV": {"r2SCAN": -0.004}, "r2SCAN": {"without_the_guest": {"neighbours_ang": "1 Si at 2.575, 4 Mo at 2.605, 1 Mo at 2.622, 4 Si at 2.628", "bader_charge_e": -0.08}, "neighbours_ang": "1 Si at 1.752, 3 Mo at 2.255, 1 Mo at 2.259", "move_off_the_site_ang": 1.01, "bader_charge_e": -1.78, "segregation_on_the_coarser_mesh_eV": -0.006}}, {"height_ang": -12.41, "role": "the reference", "stands_at_eV": 0.0, "r2SCAN": {"without_the_guest": {"neighbours_ang": "1 Si at 2.575, 4 Mo at 2.605, 1 Mo at 2.622, 4 Si at 2.628", "bader_charge_e": -0.08}, "neighbours_ang": "1 Si at 1.752, 4 Mo at 2.256", "move_off_the_site_ang": 1.01, "bader_charge_e": -1.78}}], "relaxation_volume_at_the_reference_from_the_cell's_pressure_r2SCAN_ang3": -1.1, "clean_fault_r2SCAN": {"energy_mJ_per_m2": 323, "expansion_along_the_normal_ang": -0.08, "volume_for_each_site_ang3": 13.32}, "perfect_crystal_r2SCAN": {"space_group": "I4/mmm (139)", "unstrained_cell_to_which_the_indices_refer": {"a_ang": 3.202, "b_ang": 3.202, "c_ang": 7.818, "alpha": 90.0, "beta": 90.0, "gamma": 90.0}, "bulk_modulus_at_fixed_shape_and_sites_GPa": 222}, "structures_r2SCAN": {"about": "The atoms are those nearest the guest, in Å from it, with z along the fault's normal.", "cell_ang": [[9.035, 0.0, 0.0], [4.496, 7.837, 0.0], [-2.259, 0.0, 24.824]], "at_a_height_of_-1.11_ang": ["N 0.000 0.000 0.000", "Si -0.429 -0.917 1.566", "Si 1.650 -0.865 -0.582", "Mo -0.463 1.667 1.475", "Mo -0.508 -2.185 -0.660", "Mo 1.732 1.683 -0.608", "Si 1.876 0.370 1.624", "Si -2.723 -0.849 -0.685", "Si -0.561 2.974 -0.694", "Si -2.712 0.383 1.526", "Si 0.586 1.062 -2.895", "Mo 1.806 -2.245 1.575", "Si 0.575 -1.542 -2.871", "Mo -2.822 1.740 -0.642", "Mo -1.686 -0.269 -2.960", "Si 1.770 3.019 1.559", "Mo -2.711 -2.220 1.562", "Mo 0.667 -0.274 3.798", "Si -0.452 -3.530 1.551", "Si 1.788 -3.516 -0.661", "Mo 2.840 -0.251 -2.834", "Si -1.671 2.317 -2.867", "Si 4.030 0.374 -0.638", "Si -1.575 1.045 3.789", "Si -2.764 3.009 1.550", "Si -1.632 -2.857 -2.897", "Si -1.614 -1.580 3.816", "Si 0.625 2.326 3.774", "Si -2.745 -3.526 -0.662", "Mo 4.034 1.698 1.585"], "at_the_reference": ["N 0.000 0.000 0.000", "Si -1.516 -0.878 0.000", "Mo 0.890 -2.072 0.000", "Mo -1.355 1.803 0.000", "Mo -0.236 -0.137 2.240", "Mo -0.236 -0.137 -2.240", "Si 2.013 1.166 2.133", "Si 2.013 1.166 -2.134", "Si 0.939 3.019 0.000", "Si 3.086 -0.688 0.000", "Si -0.233 2.478 2.251", "Si 2.033 -1.435 -2.251", "Si -0.233 2.478 -2.251", "Si 2.033 -1.435 2.251", "Si -0.223 -2.754 2.261", "Si -0.223 -2.754 -2.261", "Si -2.500 1.177 2.261", "Si -2.500 1.177 -2.261", "Si -1.373 -3.421 0.000", "Si -3.650 0.512 0.000", "Si -2.509 -1.453 2.277", "Si -2.509 -1.453 -2.277", "Mo 3.217 1.863 0.000", "Mo -3.646 -2.111 0.000", "Si 0.883 0.511 4.485", "Si 0.882 0.512 -4.485"]}, "notes_on_the_results": {"doubts": ["The guest lies 1.01 Å off its site at the reference, and not every direction was tried at each site. "]}, "run_times": ["r²SCAN relaxation of the perfect crystal, in the DFT code (3 atoms): 56 s on 8 vCPUs (AMD EPYC).", "a search of a boundary's structures on the learned potential PET-MAD (33 atoms): 34 s on 16 vCPUs (Intel Xeon).", "r²SCAN relaxation of a fault, with single points of it and of the perfect crystal, in the DFT code (33 atoms): 749 s on 16 vCPUs (AMD EPYC).", "a search of a guest's sites and forms on the learned potential PET-MAD (132 atoms): 62 s on 16 vCPUs (AMD EPYC).", "r²SCAN runs of the wide cell without a guest, in the DFT code, 2 runs (132 atoms): 139 to 306 s each on 16 vCPUs (AMD EPYC).", "r²SCAN relaxation and single point of a guest at one site, in the DFT code, 10 runs (132 atoms): 679 to 3,114 s each on 16 vCPUs (AMD EPYC, Intel Xeon).", "PBEsol search for the perfect crystal's volume, in the DFT code (3 atoms): 12 s on 8 vCPUs (AMD EPYC).", "PBEsol single points on r²SCAN's structures, in the DFT code, 3 runs (132 atoms): 400 to 2,482 s each on 16 vCPUs (AMD EPYC, Intel Xeon).", "RPBE search for the perfect crystal's volume, in the DFT code (3 atoms): 15 s on 8 vCPUs (AMD EPYC).", "RPBE single points on r²SCAN's structures, in the DFT code, 3 runs (132 atoms): 649 to 2,522 s each on 16 vCPUs (Intel Xeon)."]}